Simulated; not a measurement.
{"series": "Core-level shifts of the host's atoms around native defects in rutile SnO₂", "what_changes": "the defect, its site and its charge", "about": "These values are gathered from the members' own records, and the series may have further members that aren't given here. A pair of members is compared in the methods that have both. The methods disagree on it if two put it in opposite orders, each by more than any stated margin, and it's otherwise too close to tell if one is within that margin. Signs are counted likewise. A percentage is null where the mean size is within the margin. Agreement between methods doesn't show that they're right.", "quantities": [{"quantity": "the O 1s shift of any O that is bonded to H, or else of the defect's own O, or else of the one whose bonds it changes most, or if our count of bonds finds none, of the one within 5.5 Å that has the largest initial-state shift, against its own site in the perfect crystal (or, if it's on none, the mean of the sites), in eV", "methods_and_checks": ["Each is a ΔSCF shift in VASP, with a whole core hole, on r²SCAN's structure in a cell of 120 sites, and is positive for a higher binding energy. A small v is a vacancy. This method missed its lab check: r²SCAN's shifts of hosts' atoms were a mean 56% off those measured for the same bonds at surfaces, at interfaces and in films, mostly too large at charged defects and too small at neutral ones, and its shifts of guests were 89% off. That of Si–H in silicon had the wrong sign, and no metal's line was checked."], "members": [{"member": "O_i(0)", "note": "The O is part of the defect itself, on no site of O's own or sharing one, and has 1 O at 1.50 Å and 2 Sn at 2.04 to 2.20 Å.", "r²SCAN": 1.51, "HSE06": 1.66, "PBEsol": 1.44}, {"member": "v_O(+2)", "note": "The O is on or near a site of its own, 2.5 Å from the nearest part of the defect, and has 3 Sn at 2.02 to 2.21 Å. It was chosen for its initial-state shift.", "r²SCAN": 1.27, "HSE06": 1.31, "PBEsol": 1.21}, {"member": "v_O(0)", "note": "The O is on or near a site of its own, 2.9 Å from the nearest part of the defect, and has 3 Sn at 2.07 to 2.08 Å. It was chosen for its initial-state shift.", "r²SCAN": -0.05, "HSE06": -0.05, "PBEsol": 0.01}, {"member": "v_O–v_O(+2)", "note": "The O is on or near a site of its own, 2.8 Å from the nearest part of the defect, and has 3 Sn at 2.04 to 2.09 Å. It was chosen for its initial-state shift.", "r²SCAN": 0.8, "HSE06": 0.82, "PBEsol": 0.77}, {"member": "v_O–v_Sn(-2)", "note": "The O is on or near a site of its own, 2.2 Å from the nearest part of the defect, and has 2 Sn at 1.92 to 1.94 Å.", "r²SCAN": -2.4, "HSE06": -2.44, "PBEsol": -2.25}, {"member": "v_Sn(-4)", "note": "The O is on or near a site of its own, 2.2 Å from the nearest part of the defect, and has 2 Sn at 1.92 to 1.95 Å.", "r²SCAN": -2.93, "HSE06": -2.97, "PBEsol": -2.77}], "agreement": {"margin": 0.1, "all methods": {"on_each_member's_sign": {"agree": 5, "disagree": 0, "too_close_to_tell": 1}, "on_each_pair's_order": {"agree": 15, "disagree": 0}}, "HSE06 against r²SCAN": {"on_each_member's_sign": {"agree": 5, "disagree": 0, "too_close_to_tell": 1}, "on_each_pair's_order": {"agree": 15, "disagree": 0}, "mean_difference": 0.0217, "mean_absolute_difference_as_percent_of_the_mean_size": 3.2, "mean_absolute_difference_in_changes_between_members_as_percent_of_their_mean_size": 3.6}, "PBEsol against r²SCAN": {"on_each_member's_sign": {"agree": 5, "disagree": 0, "too_close_to_tell": 1}, "on_each_pair's_order": {"agree": 15, "disagree": 0}, "mean_difference": 0.035, "mean_absolute_difference_as_percent_of_the_mean_size": 5.9, "mean_absolute_difference_in_changes_between_members_as_percent_of_their_mean_size": 5.5}}}, {"quantity": "the Sn 3d shift of the defect's own Sn, or else of the one whose bonds it changes most, or if our count of bonds finds none, of the one within 5.5 Å that has the largest initial-state shift, against its own site in the perfect crystal (or, if it's on none, the mean of the sites), in eV", "methods_and_checks": ["Each is a ΔSCF shift in VASP, with a whole core hole, on r²SCAN's structure in a cell of 120 sites, and is positive for a higher binding energy. A small v is a vacancy. This method missed its lab check: r²SCAN's shifts of hosts' atoms were a mean 56% off those measured for the same bonds at surfaces, at interfaces and in films, mostly too large at charged defects and too small at neutral ones, and its shifts of guests were 89% off. That of Si–H in silicon had the wrong sign, and no metal's line was checked."], "members": [{"member": "O_i(0)", "note": "The Sn is on or near a site of its own, 2.2 Å from the nearest part of the defect, and has 7 O at 2.01 to 2.20 Å.", "r²SCAN": 0.2, "HSE06": 0.21, "PBEsol": 0.16}, {"member": "v_O(+2)", "note": "The Sn is on or near a site of its own, 2.3 Å from the nearest part of the defect, and has 5 O at 1.97 to 2.05 Å.", "r²SCAN": 1.16, "HSE06": 1.21, "PBEsol": 1.1}, {"member": "v_O(0)", "note": "The Sn is on or near a site of its own, 2.0 Å from the nearest part of the defect, and has 5 O at 2.07 to 2.08 Å.", "r²SCAN": -0.47, "HSE06": -0.5, "PBEsol": -0.36}, {"member": "v_O–v_O(+2)", "note": "The Sn is on or near a site of its own, 2.1 Å from the nearest part of the defect, and has 4 O at 2.05 to 2.06 Å.", "r²SCAN": 0.63, "HSE06": 0.66, "PBEsol": 0.64}, {"member": "v_O–v_Sn(-2)", "note": "The Sn is on or near a site of its own, 2.3 Å from the nearest part of the defect, and has 5 O at 1.93 to 2.10 Å.", "r²SCAN": -0.41, "HSE06": -0.37, "PBEsol": -0.41}, {"member": "v_Sn(-4)", "note": "The Sn is on or near a site of its own, 3.1 Å from the nearest part of the defect, and has 6 O at 1.95 to 2.15 Å. It was chosen for its initial-state shift.", "r²SCAN": -1.97, "HSE06": -1.99, "PBEsol": -1.86}], "agreement": {"margin": 0.1, "all methods": {"on_each_member's_sign": {"agree": 6, "disagree": 0}, "on_each_pair's_order": {"agree": 14, "disagree": 0, "too_close_to_tell": 1}}, "HSE06 against r²SCAN": {"on_each_member's_sign": {"agree": 6, "disagree": 0}, "on_each_pair's_order": {"agree": 14, "disagree": 0, "too_close_to_tell": 1}, "mean_difference": 0.0133, "mean_absolute_difference_as_percent_of_the_mean_size": 3.7, "mean_absolute_difference_in_changes_between_members_as_percent_of_their_mean_size": 3.1}, "PBEsol against r²SCAN": {"on_each_member's_sign": {"agree": 6, "disagree": 0}, "on_each_pair's_order": {"agree": 14, "disagree": 0, "too_close_to_tell": 1}, "mean_difference": 0.0217, "mean_absolute_difference_as_percent_of_the_mean_size": 6.8, "mean_absolute_difference_in_changes_between_members_as_percent_of_their_mean_size": 6.7}}}]}